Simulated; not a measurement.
{"series": "N₂ molecules in amorphous In–Ga–Zn oxides with In:Ga = 2:1", "what_changes": "Zn's share of the cations, and the rate of cooling where the members' names differ in it", "about": "These values are gathered from the members' own records, and the series may have further members that aren't given here. A pair of members is compared in the methods that have both. The methods disagree on it if two put it in opposite orders, each by more than any stated margin, and it's otherwise too close to tell if one is within that margin. Signs are counted likewise. A percentage is null where the mean size is within the margin. Agreement between methods doesn't show that they're right.", "quantities": [{"quantity": "the mean over sites of the barrier of the lowest hop found at charge 0 (N₂ moves to another place), in eV", "methods_and_checks": ["Plane-wave PAW DFT in our DFT code, in periodic amorphous cells of about 72 metal atoms that a learned potential quenched and r²SCAN relaxed. r²SCAN found the structures, and the hybrids are single points there. DD-PBE0 has 1/ε∞ of exact exchange, and HISS is a double range-separated hybrid. Each site is an O that was chosen beside its cell's widest void. \"HSE06, relaxed\" is no single point, but has each structure converged again in HSE06. At each charge DFT relaxed starting structures about the site. Where a first round of those gave a form of the wanted sort, with an even number of electrons, a learned potential proposed more. The lowest form of that sort was taken, which needn't be the lowest in the cell. Where hops were searched, it then settled, step by step, into any lower minimum that it reaches with its charge kept, either over less than 0.2 eV or, if that minimum is no hop away, by a way no higher than its lowest hop. The film wasn't annealed about it. Only whole, neutral N₂ was searched. The first starts lay within about 3.5 Å of the chosen O, and were followed wherever they relaxed to. No dispersion correction was added, which would lower a molecule's energy in the film. Its turning and rattling are treated as harmonic vibrations, which is crude in a wide void. A hop moves the defect by over 1.5 Å, or changes which anions are bonded to each other. It keeps its charge all the way, and in r²SCAN has a barrier back of at least 0.15 eV. Ways on which the charge leaves for a band weren't aimed at, and don't count. A hop may only cross the void that it's in, and leaving that can take several times as much, so the lowest doesn't show how mobile it is. It starts beside its cell's widest void, so the barriers to leaving that are probably higher than those between narrower places. A hop's barrier is r²SCAN's highest saddle over the start, with no zero-point energy or correction for images. Where it has several, those within 0.1 eV of that one were tested too, and some lower ones, as where its prefactor is large. Its rate adds the waiting time over any of them that lengthens the wait by a quarter or more in some method. An untested one may still be the slowest. A rate is along that one way, and counts no time in any minimum but the start. A hop's end may fall further. A single hop may be undone, so these aren't the activation energies of diffusion. A hop is a site's lowest of its sort in r²SCAN, even where the defect would sooner ionise. A site has no value where none of that sort was converged, and may have none where its search suggests a lower one, so those that have one needn't be typical. Nor has it one in a method in which the hop is shallow, with a filled level at its start or a counted saddle over the conduction edge or within 0.3 eV of it. Of a site's hops that end with the same sort of bonds among anions, only the lowest counts, and none does where a lower way was left unjoined. Two sites that lead to one form and hop count once. The methods share their sites, so they can agree on a difference that is only the sites' scatter. At 14 sites of seven such defects in two compositions, r²SCAN's search was repeated with about twice the starts and paths. Two, of F and Cl in an O's place, found lower starts and hadn't ended. Of the others' 14 lowest barriers, eight stayed within 0.05 eV, and six fell, by 3 to 23%, so a lower hop is often missed. Converged again in cells four times as large, in r²SCAN at the lower cutoff, 13 barriers moved by 0.06 eV (root mean square; 4% of their mean), and one of them by about 20%. Another, which moves 26 atoms, didn't converge there. At the same structures, 94 r²SCAN barriers, none of them O₂'s, differed in VASP by 0.05 eV (root mean square; 4% of their mean), and the oxide ion's by 9%. Against the RPA at the same structures, 131 barriers of F, Cl, N₂ and the oxide ion differed by 8% in r²SCAN, 4% in HSE06, 5% in DD-PBE0 and 14% in HISS (root mean squares, over their mean of 1.3 eV). These defects' prefactors weren't tested, and nor was the harmonic approximation. We know of no measured barrier or rate that is surely this defect's, so these values are unchecked."], "members": [{"member": "In:Ga:Zn = 2:1:0, cooled at 10 K/ps", "note": "Over 7 of 8 sites, with a standard error of about 0.23.", "r²SCAN": 2.08, "HSE06": 2.14, "DD-PBE0": 2.15, "HISS": 2.27, "HSE06, relaxed": 2.14}, {"member": "In:Ga:Zn = 2:1:1, cooled at 10 K/ps", "note": "Over 8 of 8 sites, with a standard error of about 0.41.", "r²SCAN": 1.8, "HSE06": 1.8, "DD-PBE0": 1.79, "HISS": 1.76}, {"member": "In:Ga:Zn = 4:2:3, cooled at 10 K/ps", "note": "Over 6 of 6 sites, with a standard error of about 0.27.", "r²SCAN": 1.91, "HSE06": 1.92, "DD-PBE0": 1.92, "HISS": 1.97, "HSE06, relaxed": 1.92}, {"member": "In:Ga:Zn = 2:1:2, cooled at 10 K/ps", "note": "Over 6 of 7 sites, with a standard error of about 0.27.", "r²SCAN": 1.29, "HSE06": 1.34, "DD-PBE0": 1.34, "HISS": 1.4, "HSE06, relaxed": 1.36}, {"member": "In:Ga:Zn = 2:1:3, cooled at 10 K/ps", "note": "Over 7 of 7 sites, with a standard error of about 0.22.", "r²SCAN": 1.7, "HSE06": 1.73, "DD-PBE0": 1.73, "HISS": 1.75}], "agreement": {"margin": 0.58, "all methods": {"on_each_member's_sign": {"agree": 5, "disagree": 0}, "on_each_pair's_order": {"agree": 1, "disagree": 0, "too_close_to_tell": 9}}, "HSE06 against r²SCAN": {"on_each_member's_sign": {"agree": 5, "disagree": 0}, "on_each_pair's_order": {"agree": 1, "disagree": 0, "too_close_to_tell": 9}, "mean_difference": 0.03, "mean_absolute_difference_as_percent_of_the_mean_size": 1.7, "mean_absolute_difference_in_changes_between_members_as_percent_of_their_mean_size": null}, "DD-PBE0 against r²SCAN": {"on_each_member's_sign": {"agree": 5, "disagree": 0}, "on_each_pair's_order": {"agree": 1, "disagree": 0, "too_close_to_tell": 9}, "mean_difference": 0.03, "mean_absolute_difference_as_percent_of_the_mean_size": 1.9, "mean_absolute_difference_in_changes_between_members_as_percent_of_their_mean_size": null}, "HISS against r²SCAN": {"on_each_member's_sign": {"agree": 5, "disagree": 0}, "on_each_pair's_order": {"agree": 1, "disagree": 0, "too_close_to_tell": 9}, "mean_difference": 0.074, "mean_absolute_difference_as_percent_of_the_mean_size": 5.1, "mean_absolute_difference_in_changes_between_members_as_percent_of_their_mean_size": null}, "HSE06, relaxed against r²SCAN": {"on_each_member's_sign": {"agree": 3, "disagree": 0}, "on_each_pair's_order": {"agree": 1, "disagree": 0, "too_close_to_tell": 2}, "mean_difference": 0.0467, "mean_absolute_difference_as_percent_of_the_mean_size": 2.7, "mean_absolute_difference_in_changes_between_members_as_percent_of_their_mean_size": null}}}, {"quantity": "the mean over sites of log10 of the rate per second of the lowest hop found at charge 0 (N₂ moves to another place), at 400 °C", "methods_and_checks": ["Plane-wave PAW DFT in our DFT code, in periodic amorphous cells of about 72 metal atoms that a learned potential quenched and r²SCAN relaxed. r²SCAN found the structures, and the hybrids are single points there. DD-PBE0 has 1/ε∞ of exact exchange, and HISS is a double range-separated hybrid. Each site is an O that was chosen beside its cell's widest void. \"HSE06, relaxed\" is no single point, but has each structure converged again in HSE06. At each charge DFT relaxed starting structures about the site. Where a first round of those gave a form of the wanted sort, with an even number of electrons, a learned potential proposed more. The lowest form of that sort was taken, which needn't be the lowest in the cell. Where hops were searched, it then settled, step by step, into any lower minimum that it reaches with its charge kept, either over less than 0.2 eV or, if that minimum is no hop away, by a way no higher than its lowest hop. The film wasn't annealed about it. Only whole, neutral N₂ was searched. The first starts lay within about 3.5 Å of the chosen O, and were followed wherever they relaxed to. No dispersion correction was added, which would lower a molecule's energy in the film. Its turning and rattling are treated as harmonic vibrations, which is crude in a wide void. A hop moves the defect by over 1.5 Å, or changes which anions are bonded to each other. It keeps its charge all the way, and in r²SCAN has a barrier back of at least 0.15 eV. Ways on which the charge leaves for a band weren't aimed at, and don't count. A hop may only cross the void that it's in, and leaving that can take several times as much, so the lowest doesn't show how mobile it is. It starts beside its cell's widest void, so the barriers to leaving that are probably higher than those between narrower places. A hop's barrier is r²SCAN's highest saddle over the start, with no zero-point energy or correction for images. Where it has several, those within 0.1 eV of that one were tested too, and some lower ones, as where its prefactor is large. Its rate adds the waiting time over any of them that lengthens the wait by a quarter or more in some method. An untested one may still be the slowest. A rate is along that one way, and counts no time in any minimum but the start. A hop's end may fall further. A single hop may be undone, so these aren't the activation energies of diffusion. A hop is a site's lowest of its sort in r²SCAN, even where the defect would sooner ionise. A site has no value where none of that sort was converged, and may have none where its search suggests a lower one, so those that have one needn't be typical. Nor has it one in a method in which the hop is shallow, with a filled level at its start or a counted saddle over the conduction edge or within 0.3 eV of it. Of a site's hops that end with the same sort of bonds among anions, only the lowest counts, and none does where a lower way was left unjoined. Rates are from harmonic transition-state theory with quantum modes and no thermal expansion, times Skodje and Truhlar's tunnelling factor for a parabolic barrier. A prefactor is one saddle's rate divided by exp(−barrier/kT), so it includes the zero-point energy, which the barrier leaves out. Every method's rate has r²SCAN's prefactor, in which any other mode within 15 cm⁻¹ of zero counts as 15. Two sites that lead to one form and hop count once. The methods share their sites, so they can agree on a difference that is only the sites' scatter. At 14 sites of seven such defects in two compositions, r²SCAN's search was repeated with about twice the starts and paths. Two, of F and Cl in an O's place, found lower starts and hadn't ended. Of the others' 14 lowest barriers, eight stayed within 0.05 eV, and six fell, by 3 to 23%, so a lower hop is often missed. Converged again in cells four times as large, in r²SCAN at the lower cutoff, 13 barriers moved by 0.06 eV (root mean square; 4% of their mean), and one of them by about 20%. Another, which moves 26 atoms, didn't converge there. At the same structures, 94 r²SCAN barriers, none of them O₂'s, differed in VASP by 0.05 eV (root mean square; 4% of their mean), and the oxide ion's by 9%. Against the RPA at the same structures, 131 barriers of F, Cl, N₂ and the oxide ion differed by 8% in r²SCAN, 4% in HSE06, 5% in DD-PBE0 and 14% in HISS (root mean squares, over their mean of 1.3 eV). These defects' prefactors weren't tested, and nor was the harmonic approximation. We know of no measured barrier or rate that is surely this defect's, so these values are unchecked."], "members": [{"member": "In:Ga:Zn = 2:1:0, cooled at 10 K/ps", "note": "Over 7 of 8 sites, with a standard error of about 1.79.", "r²SCAN": -3.2, "HSE06": -3.6, "DD-PBE0": -3.7, "HISS": -4.5, "HSE06, relaxed": -3.5}, {"member": "In:Ga:Zn = 2:1:1, cooled at 10 K/ps", "note": "Over 8 of 8 sites, with a standard error of about 3.31.", "r²SCAN": -1.5, "HSE06": -1.5, "DD-PBE0": -1.5, "HISS": -1.3}, {"member": "In:Ga:Zn = 4:2:3, cooled at 10 K/ps", "note": "Over 6 of 6 sites, with a standard error of about 1.68.", "r²SCAN": -1.8, "HSE06": -1.9, "DD-PBE0": -1.9, "HISS": -2.4, "HSE06, relaxed": -1.8}, {"member": "In:Ga:Zn = 2:1:2, cooled at 10 K/ps", "note": "Over 5 of 7 sites, with a standard error of about 2.42. Those that have it needn't be typical.", "r²SCAN": 3.4, "HSE06": 3.1, "DD-PBE0": 3.1, "HISS": 3.0, "HSE06, relaxed": 3.0}, {"member": "In:Ga:Zn = 2:1:3, cooled at 10 K/ps", "note": "Over 7 of 7 sites, with a standard error of about 1.75.", "r²SCAN": -0.2, "HSE06": -0.4, "DD-PBE0": -0.4, "HISS": -0.6}], "agreement": {"margin": 4.69, "all methods": {"on_each_member's_sign": {"agree": 0, "disagree": 0, "too_close_to_tell": 5}, "on_each_pair's_order": {"agree": 2, "disagree": 0, "too_close_to_tell": 8}}, "HSE06 against r²SCAN": {"on_each_member's_sign": {"agree": 0, "disagree": 0, "too_close_to_tell": 5}, "on_each_pair's_order": {"agree": 2, "disagree": 0, "too_close_to_tell": 8}, "mean_difference": -0.2, "mean_absolute_difference_as_percent_of_the_mean_size": null, "mean_absolute_difference_in_changes_between_members_as_percent_of_their_mean_size": null}, "DD-PBE0 against r²SCAN": {"on_each_member's_sign": {"agree": 0, "disagree": 0, "too_close_to_tell": 5}, "on_each_pair's_order": {"agree": 2, "disagree": 0, "too_close_to_tell": 8}, "mean_difference": -0.22, "mean_absolute_difference_as_percent_of_the_mean_size": null, "mean_absolute_difference_in_changes_between_members_as_percent_of_their_mean_size": null}, "HISS against r²SCAN": {"on_each_member's_sign": {"agree": 0, "disagree": 0, "too_close_to_tell": 5}, "on_each_pair's_order": {"agree": 2, "disagree": 0, "too_close_to_tell": 8}, "mean_difference": -0.5, "mean_absolute_difference_as_percent_of_the_mean_size": null, "mean_absolute_difference_in_changes_between_members_as_percent_of_their_mean_size": null}, "HSE06, relaxed against r²SCAN": {"on_each_member's_sign": {"agree": 0, "disagree": 0, "too_close_to_tell": 3}, "on_each_pair's_order": {"agree": 2, "disagree": 0, "too_close_to_tell": 1}, "mean_difference": -0.233, "mean_absolute_difference_as_percent_of_the_mean_size": null, "mean_absolute_difference_in_changes_between_members_as_percent_of_their_mean_size": null}}}, {"quantity": "the mean over sites of the formation energy at charge 0, in eV", "methods_and_checks": ["Plane-wave PAW DFT in our DFT code, in periodic amorphous cells of about 72 metal atoms that a learned potential quenched and r²SCAN relaxed. r²SCAN found the structures, and the hybrids are single points there. DD-PBE0 has 1/ε∞ of exact exchange, and HISS is a double range-separated hybrid. Each site is an O that was chosen beside its cell's widest void. \"HSE06, relaxed\" is no single point, but has each structure converged again in HSE06. At each charge DFT relaxed starting structures about the site. Where a first round of those gave a form of the wanted sort, with an even number of electrons, a learned potential proposed more. The lowest form of that sort was taken, which needn't be the lowest in the cell. Where hops were searched, it then settled, step by step, into any lower minimum that it reaches with its charge kept, either over less than 0.2 eV or, if that minimum is no hop away, by a way no higher than its lowest hop. The film wasn't annealed about it. Only whole, neutral N₂ was searched. The first starts lay within about 3.5 Å of the chosen O, and were followed wherever they relaxed to. No dispersion correction was added, which would lower a molecule's energy in the film. Its turning and rattling are treated as harmonic vibrations, which is crude in a wide void. A formation energy counts from the free molecule at rest. A site that has no such form, as one that traps nothing, has no value. Two sites that lead to one form count once. The methods share their sites, so they can agree on a difference that is only the sites' scatter. At 30 sites of ten such defects in three compositions, r²SCAN's search was repeated with up to twice the starts and other random shakes. Of their 55 forms, 51 kept their energy within 0.05 eV. The other four differed by 0.3 to 0.5 eV (20 to 35% of r²SCAN's mean gap), two each way, so a search can miss a lower form. In cells four times as large, relaxed again in r²SCAN at the lower cutoff and with no new search, 55 formation energies moved by 0.13 eV, and 39 levels by 0.12 (root mean squares; both about 9% of that gap). Those of charged added O, of two holes and of two trapped electrons moved by up to 0.5. At the same structures, 16 r²SCAN levels differed in VASP by 0.04 eV, and 47 formation energies by 0.08 (root mean squares; 3 and 6% of that gap). No energy or level of this defect in an amorphous film was compared with a measurement, so those and their trends with composition are unchecked."], "members": [{"member": "In:Ga:Zn = 2:1:0, cooled at 10 K/ps", "note": "Over 8 of 8 sites, with a standard error of about 0.23. Hops were searched at 8 sites, which lets a form settle lower.", "r²SCAN": 1.48, "HSE06": 1.81, "DD-PBE0": 1.78, "HISS": 1.58, "HSE06, relaxed": 1.82}, {"member": "In:Ga:Zn = 2:1:1, cooled at 10 K/ps", "note": "Over 7 of 8 sites, with a standard error of about 0.25. Hops were searched at 8 sites, which lets a form settle lower.", "r²SCAN": 0.92, "HSE06": 1.25, "DD-PBE0": 1.22, "HISS": 1.07, "HSE06, relaxed": 1.25}, {"member": "In:Ga:Zn = 4:2:3, cooled at 10 K/ps", "note": "Over 6 of 6 sites, with a standard error of about 0.16. Hops were searched at 6 sites, which lets a form settle lower.", "r²SCAN": 1.3, "HSE06": 1.72, "DD-PBE0": 1.69, "HISS": 1.6, "HSE06, relaxed": 1.71}, {"member": "In:Ga:Zn = 2:1:2, cooled at 10 K/ps", "note": "Over 6 of 7 sites, with a standard error of about 0.19. Hops were searched at 7 sites, which lets a form settle lower.", "r²SCAN": 0.85, "HSE06": 1.23, "DD-PBE0": 1.2, "HISS": 1.09, "HSE06, relaxed": 1.21}, {"member": "In:Ga:Zn = 2:1:3, cooled at 10 K/ps", "note": "Over 7 of 7 sites, with a standard error of about 0.22. Hops were searched at 7 sites, which lets a form settle lower.", "r²SCAN": 1.39, "HSE06": 1.81, "DD-PBE0": 1.79, "HISS": 1.69, "HSE06, relaxed": 1.81}], "agreement": {"margin": 0.35, "all methods": {"on_each_member's_sign": {"agree": 5, "disagree": 0}, "on_each_pair's_order": {"agree": 6, "disagree": 0, "too_close_to_tell": 4}}, "HSE06 against r²SCAN": {"on_each_member's_sign": {"agree": 5, "disagree": 0}, "on_each_pair's_order": {"agree": 6, "disagree": 0, "too_close_to_tell": 4}, "mean_difference": 0.376, "mean_absolute_difference_as_percent_of_the_mean_size": 31.6, "mean_absolute_difference_in_changes_between_members_as_percent_of_their_mean_size": null}, "DD-PBE0 against r²SCAN": {"on_each_member's_sign": {"agree": 5, "disagree": 0}, "on_each_pair's_order": {"agree": 6, "disagree": 0, "too_close_to_tell": 4}, "mean_difference": 0.348, "mean_absolute_difference_as_percent_of_the_mean_size": 29.3, "mean_absolute_difference_in_changes_between_members_as_percent_of_their_mean_size": null}, "HISS against r²SCAN": {"on_each_member's_sign": {"agree": 5, "disagree": 0}, "on_each_pair's_order": {"agree": 6, "disagree": 0, "too_close_to_tell": 4}, "mean_difference": 0.218, "mean_absolute_difference_as_percent_of_the_mean_size": 18.4, "mean_absolute_difference_in_changes_between_members_as_percent_of_their_mean_size": null}, "HSE06, relaxed against r²SCAN": {"on_each_member's_sign": {"agree": 5, "disagree": 0}, "on_each_pair's_order": {"agree": 6, "disagree": 0, "too_close_to_tell": 4}, "mean_difference": 0.372, "mean_absolute_difference_as_percent_of_the_mean_size": 31.3, "mean_absolute_difference_in_changes_between_members_as_percent_of_their_mean_size": null}}}]}